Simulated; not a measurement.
{"series": "Wet etching by HF₂⁻, with 6 further water molecules: Si(OH)₃ bound to a bridging C", "what_changes": "the group that leaves", "about": "These values are gathered from the members' own records, and the series may have further members that aren't given here. A pair of members is compared in the methods that have both. The methods disagree on it if two put it in opposite orders, each by more than any stated margin, and it's otherwise too close to tell if one is within that margin. Signs are counted likewise. A percentage is null where the mean size is within the margin. Agreement between methods doesn't show that they're right.", "quantities": [{"quantity": "the free-energy barrier at 25 °C, in kJ/mol, as the largest rise from the separate reactants, their complex or an intermediate", "methods_and_checks": ["Each cluster is a free molecule, whose name gives the bond that breaks after a dash, or as atoms 1 and 2 of its SMILES, and one step's rate isn't a film's etch rate. The functionals' values are def2-TZVPD single points by PySCF 2.15.1, in SMD water unless another continuum is named, on B3LYP-D4's structures, which a learned potential proposed, and with B3LYP-D4's vibrations. Any CCSD(T) is Psi4 1.11's DLPNO, with MP2's correction to the basis limit and ωB97M-V's solvation. The separate reactants are the cluster alone, and the etchant with its waters, each at 1 mol/L but for water, which is pure. Every method's barrier is along the path whose top is the lowest found by ωB97M-V, though it may start from a minimum beside that path, and every method's highest free energy is on that same path, which needn't be the lowest by the other methods. These calculations missed their check against measurements. ωB97M-V's barriers are 13 kJ/mol (17%) off on average for molecules in water, and order 49 of 53 clearly different pairs rightly, but its differences are about as far off as the measured ones are large. Against films' etch rates it's 27 kJ/mol (30%) off for Si, Ge and their compounds, and 44 (54%) too low for metals' oxides. It orders only 24 of 35 clear pairs of films rightly, and wrongly makes nitride faster than silica in dilute HF, and Ge slower than Si in H₂O₂."], "members": [{"member": "Si(OH)₃–CH₃", "note": "Associative.", "ωB97M-V": 149.1, "PBE0-D3(BJ)": 154.0, "r²SCAN-D4": 139.0, "LC-ωPBE-D3(BJ)": 156.6, "ωB97M-V in C-PCM": 153.2}, {"member": "Si(OH)₃–CH₂SiH₃", "note": "Associative.", "ωB97M-V": 151.1, "PBE0-D3(BJ)": 143.7, "r²SCAN-D4": 139.6, "LC-ωPBE-D3(BJ)": 162.7, "ωB97M-V in C-PCM": 146.5}], "agreement": {"margin": 4.0, "all methods": {"on_each_member's_sign": {"agree": 2, "disagree": 0}, "on_each_pair's_order": {"agree": 0, "disagree": 1}}, "PBE0-D3(BJ) against ωB97M-V": {"on_each_member's_sign": {"agree": 2, "disagree": 0}, "on_each_pair's_order": {"agree": 0, "disagree": 0, "too_close_to_tell": 1}, "mean_difference": -1.25, "mean_absolute_difference_as_percent_of_the_mean_size": 4.1, "mean_absolute_difference_in_changes_between_members_as_percent_of_their_mean_size": null}, "r²SCAN-D4 against ωB97M-V": {"on_each_member's_sign": {"agree": 2, "disagree": 0}, "on_each_pair's_order": {"agree": 0, "disagree": 0, "too_close_to_tell": 1}, "mean_difference": -10.8, "mean_absolute_difference_as_percent_of_the_mean_size": 7.2, "mean_absolute_difference_in_changes_between_members_as_percent_of_their_mean_size": null}, "LC-ωPBE-D3(BJ) against ωB97M-V": {"on_each_member's_sign": {"agree": 2, "disagree": 0}, "on_each_pair's_order": {"agree": 0, "disagree": 0, "too_close_to_tell": 1}, "mean_difference": 9.55, "mean_absolute_difference_as_percent_of_the_mean_size": 6.4, "mean_absolute_difference_in_changes_between_members_as_percent_of_their_mean_size": null}, "ωB97M-V in C-PCM against ωB97M-V": {"on_each_member's_sign": {"agree": 2, "disagree": 0}, "on_each_pair's_order": {"agree": 0, "disagree": 0, "too_close_to_tell": 1}, "mean_difference": -0.25, "mean_absolute_difference_as_percent_of_the_mean_size": 2.9, "mean_absolute_difference_in_changes_between_members_as_percent_of_their_mean_size": null}}}, {"quantity": "the path's highest free energy above the separate reactants at 25 °C, in kJ/mol", "methods_and_checks": ["Each cluster is a free molecule, whose name gives the bond that breaks after a dash, or as atoms 1 and 2 of its SMILES, and one step's rate isn't a film's etch rate. The functionals' values are def2-TZVPD single points by PySCF 2.15.1, in SMD water unless another continuum is named, on B3LYP-D4's structures, which a learned potential proposed, and with B3LYP-D4's vibrations. Any CCSD(T) is Psi4 1.11's DLPNO, with MP2's correction to the basis limit and ωB97M-V's solvation. The separate reactants are the cluster alone, and the etchant with its waters, each at 1 mol/L but for water, which is pure. Every method's barrier is along the path whose top is the lowest found by ωB97M-V, though it may start from a minimum beside that path, and every method's highest free energy is on that same path, which needn't be the lowest by the other methods. These calculations missed their check against measurements. ωB97M-V's barriers are 13 kJ/mol (17%) off on average for molecules in water, and order 49 of 53 clearly different pairs rightly, but its differences are about as far off as the measured ones are large. Against films' etch rates it's 27 kJ/mol (30%) off for Si, Ge and their compounds, and 44 (54%) too low for metals' oxides. It orders only 24 of 35 clear pairs of films rightly, and wrongly makes nitride faster than silica in dilute HF, and Ge slower than Si in H₂O₂."], "members": [{"member": "Si(OH)₃–CH₃", "ωB97M-V": 149.1, "PBE0-D3(BJ)": 154.0, "r²SCAN-D4": 139.0, "LC-ωPBE-D3(BJ)": 156.6, "ωB97M-V in C-PCM": 153.2}, {"member": "Si(OH)₃–CH₂SiH₃", "ωB97M-V": 151.1, "PBE0-D3(BJ)": 143.7, "r²SCAN-D4": 139.6, "LC-ωPBE-D3(BJ)": 162.7, "ωB97M-V in C-PCM": 146.5}], "agreement": {"margin": 4.0, "all methods": {"on_each_member's_sign": {"agree": 2, "disagree": 0}, "on_each_pair's_order": {"agree": 0, "disagree": 1}}, "PBE0-D3(BJ) against ωB97M-V": {"on_each_member's_sign": {"agree": 2, "disagree": 0}, "on_each_pair's_order": {"agree": 0, "disagree": 0, "too_close_to_tell": 1}, "mean_difference": -1.25, "mean_absolute_difference_as_percent_of_the_mean_size": 4.1, "mean_absolute_difference_in_changes_between_members_as_percent_of_their_mean_size": null}, "r²SCAN-D4 against ωB97M-V": {"on_each_member's_sign": {"agree": 2, "disagree": 0}, "on_each_pair's_order": {"agree": 0, "disagree": 0, "too_close_to_tell": 1}, "mean_difference": -10.8, "mean_absolute_difference_as_percent_of_the_mean_size": 7.2, "mean_absolute_difference_in_changes_between_members_as_percent_of_their_mean_size": null}, "LC-ωPBE-D3(BJ) against ωB97M-V": {"on_each_member's_sign": {"agree": 2, "disagree": 0}, "on_each_pair's_order": {"agree": 0, "disagree": 0, "too_close_to_tell": 1}, "mean_difference": 9.55, "mean_absolute_difference_as_percent_of_the_mean_size": 6.4, "mean_absolute_difference_in_changes_between_members_as_percent_of_their_mean_size": null}, "ωB97M-V in C-PCM against ωB97M-V": {"on_each_member's_sign": {"agree": 2, "disagree": 0}, "on_each_pair's_order": {"agree": 0, "disagree": 0, "too_close_to_tell": 1}, "mean_difference": -0.25, "mean_absolute_difference_as_percent_of_the_mean_size": 2.9, "mean_absolute_difference_in_changes_between_members_as_percent_of_their_mean_size": null}}}]}